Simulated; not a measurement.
{"formula": "Sc4Pd2Zn5", "space_group": "P2/m", "property": "Bader charges", "method": {"name": "r²SCAN, with Bader's analysis of the density", "program": "our DFT code", "known_error": "In our tests on over 100 crystals, our DFT code's and VASP's mean charges of an element differed by 0.01 e in the median, and by about 0.3 e at most, in perchlorates, where our DFT code's match a calculation with all the electrons."}, "notes": ["Sites are numbered by element in the order of the structure's list, and are given only where an element's atoms differ by 0.05 e or more.", "A Bader charge is not an oxidation state: in a salt it's usually smaller, and in an alloy it also counts how the atoms share the space.", "Our own script averages the atoms' charges, and gives any maximum of the density on a bond between two like atoms of a non-metal or metalloid to those atoms.", "Electrons between the atoms, as in an electride, count as an atom's unless the density has a maximum there."], "values": {"mean_charges_e": {"Sc": 1.51, "Pd": -1.38, "Zn": -0.66}, "charges_of_unlike_sites_e": {"Zn1": -0.59, "Zn2": -0.71, "Zn3": -0.64}, "mean_basin_volumes_Å3": {"Sc": 11.9, "Pd": 22.2, "Zn": 21.1}}, "structure": {"cell": {"a": 6.867, "b": 3.186, "c": 9.037, "beta": 93.28}, "sites": [["Sc", "2m", 0.242, 0, 0.5504], ["Sc", "2m", 0.3329, 0, 0.1238], ["Pd", "2n", 0.4364, 0.5, 0.3537], ["Zn", "1b", 0, 0.5, 0], ["Zn", "2n", 0.054, 0.5, 0.2948], ["Zn", "2n", 0.2922, 0.5, 0.8411]], "relaxed_in": "r²SCAN", "starting_structure": "a guess, made by putting other elements into a known structure and scaling its cell"}, "ground_state": {"method": "r²SCAN", "program": "our DFT code", "energy_above_hull_meV_per_atom": 111, "magnetic_order": "none"}, "run_times": {"this_property": ["Our DFT code, r²SCAN single point with Bader charges (11 atoms, 440 k-points): 18 s on 16 vCPUs (AMD EPYC)."]}}